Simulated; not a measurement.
{"title": "Ordered monolayers of R–OH (R = dodecyl) on bare α-Al₂O₃(0001)", "method": "Plane-wave PAW DFT in VASP 6.6.1, at 0 K with no vibrations. rev-vdW-DF2 relaxed the structures, and r²SCAN+rVV10, optB88-vdW and BEEF-vdW are single points on those. The three vdW-DFs use VASP's recommended PAW datasets at 500 eV, and r²SCAN+rVV10 harder ones at 600 eV. The single points have real-space projectors, a dipole correction and on a metal a finer mesh of k-points than the relaxations. Smearing is Gaussian, of 0.15 eV on a metal and otherwise 0.03, and energies are extrapolated to none. At each density, rigid molecules with extended chains were packed from random starts, the learned potential PET-MAD-S with D3 relaxed and varied the best of those, and DFT relaxed the lowest few. The free molecule is the lowest of up to four conformers, with its chain extended. A second search on the potential began from the lowest arrangements of the heads and their protons that it had found with ethyl tails. Where a layer seemed to lie too high it had a further start, which was built from a like layer with another tail or on a like face, or came from a longer search on the potential.", "known_errors": "This kind of calculation missed our marks against measured monolayers, each of which was compared at its measured density, or else at the one with the lowest energy per molecule. For 33 layers the change of work function was off by 0.5 to 0.6 eV (69 to 87%, by the functional), mostly too negative, which is about as poor as guessing one value. Only 8 of those were measured from a clean face, and there rev-vdW-DF2 was off by 0.4 eV (56%). The tilts of 22 were off by 23° (109%), mostly too large. The thicknesses of 13 were off by 18%, and the densities of 18 by 19%, both mostly too small. The energies are unchecked. A second, harder search of 55 random layers found a packing over 0.1 eV lower for 3 of them, by up to 0.3 eV (16%). It moved their changes of work function, which depend strongly on the packing, by about 0.14 eV (12%) on average, and by up to 1.6 eV. Finer k-points moved 16 layers' energies by at most 0.02 eV (0.3% on average). The layer is a perfect crystal with at most three molecules in its cell, on a flat face. So small a cell can space the heads unevenly, which overstates a layer's crowding. A real layer has disordered chains, domains and pinholes, and may rebuild the face, as thiolates do on Cu, Ag and Au by binding adatoms. The search started from the stated form of the head, with acidic protons free to move, so another form may be lower. No barrier to forming the layer, or to its falling apart, was calculated. The energies leave out the entropy that a gas loses on binding, and any solvent, so they don't by themselves say which density forms. ", "face": {"name": "bare α-Al₂O₃(0001)", "made": "The slab was cut from the bulk crystal, with 4 Al–O₃–Al layers, of which the lowest is held. Its back is bare and relaxed. It keeps the lattice constants of r²SCAN+rVV10, and was relaxed again in each layer's own cell."}, "molecule": {"formula": "C₁₂H₂₆O", "smiles": "OCCCCCCCCCCCC", "R": "dodecyl"}, "equation": "R–OH → RO* + H*", "notation": "* marks what is on the face, and a negative energy is downhill from the clean face and the gas. The H* is on one of the face's anions. A tilt is from the face's normal, and the thickness runs from the clean face's highest atom to each molecule's highest, both other than H, and is averaged over the cell's molecules. The change of work function is that of the vacuum level over the face, against that under the slab. It leaves out band bending.", "layers": [{"molecules_per_nm²": 5.11, "area_per_molecule_Å²": 19.6, "molecules_in_the_cell": 1, "k_points": "4×4", "energy_of_the_equation_per_molecule_eV": {"rev-vdW-DF2": -2.52, "r²SCAN+rVV10": -2.63, "optB88-vdW": -3.03, "BEEF-vdW": -2.13}, "energy_per_area_in_rev-vdW-DF2_eV_per_nm²": -12.9, "change_of_work_function_eV": {"rev-vdW-DF2": 1.28, "r²SCAN+rVV10": 1.43, "optB88-vdW": 1.3, "BEEF-vdW": 1.42}, "tilt_of_each_tail_degrees": [32], "thickness_Å": 15.3, "gauche_bonds_within_the_cell's_tails": 0, "each_molecule's_bonds_to_the_face_Å": ["O–Al 1.71"], "packings_relaxed_with_the_potential": 177, "DFT's_other_packings_above_it_eV_per_molecule": [0.01, 0.09]}, {"molecules_per_nm²": 3.41, "area_per_molecule_Å²": 29.3, "molecules_in_the_cell": 2, "k_points": "2×4", "energy_of_the_equation_per_molecule_eV": {"rev-vdW-DF2": -2.6, "r²SCAN+rVV10": -2.72, "optB88-vdW": -3.1, "BEEF-vdW": -2.31}, "energy_per_area_in_rev-vdW-DF2_eV_per_nm²": -8.9, "change_of_work_function_eV": {"rev-vdW-DF2": 1.02, "r²SCAN+rVV10": 1.12, "optB88-vdW": 1.03, "BEEF-vdW": 1.11}, "tilt_of_each_tail_degrees": [54, 55], "thickness_Å": 10.9, "gauche_bonds_within_the_cell's_tails": 0, "each_molecule's_bonds_to_the_face_Å": ["O–Al 1.72", "O–Al 1.72"], "packings_relaxed_with_the_potential": 465, "DFT's_other_packings_above_it_eV_per_molecule": [0.03, 0.04, 0.06]}, {"molecules_per_nm²": 2.56, "area_per_molecule_Å²": 39.1, "molecules_in_the_cell": 1, "k_points": "2×4", "energy_of_the_equation_per_molecule_eV": {"rev-vdW-DF2": -2.61, "r²SCAN+rVV10": -2.72, "optB88-vdW": -3.11, "BEEF-vdW": -2.27}, "energy_per_area_in_rev-vdW-DF2_eV_per_nm²": -6.7, "change_of_work_function_eV": {"rev-vdW-DF2": 0.25, "r²SCAN+rVV10": 0.31, "optB88-vdW": 0.26, "BEEF-vdW": 0.31}, "tilt_of_each_tail_degrees": [64], "thickness_Å": 8.6, "gauche_bonds_within_the_cell's_tails": 0, "each_molecule's_bonds_to_the_face_Å": ["O–Al 1.74"], "packings_relaxed_with_the_potential": 206, "DFT's_other_packings_above_it_eV_per_molecule": [0.06, 0.26, 0.27]}], "between_the_densities": {"molecules_per_nm²_with_the_lowest_energy_per_molecule": {"rev-vdW-DF2": 2.56, "r²SCAN+rVV10": 3.41, "optB88-vdW": 2.56, "BEEF-vdW": 3.41}, "one_density_is_within_0.05_eV_of_the_lowest_in_every_method": true, "energy_of_each_added_molecule_eV": {"from 2.56 to 3.41 per nm²": {"rev-vdW-DF2": -2.6, "r²SCAN+rVV10": -2.7, "optB88-vdW": -3.1, "BEEF-vdW": -2.4}, "from 3.41 to 5.11 per nm²": {"rev-vdW-DF2": -2.3, "r²SCAN+rVV10": -2.5, "optB88-vdW": -2.9, "BEEF-vdW": -1.8}}, "note": "An added molecule's energy is a small difference between two layers, which magnifies their errors several times."}, "structure_of_one_layer": {"molecules_per_nm²": 5.11, "cell_Å": [[4.491, -1.556, 0.0], [-0.898, 4.668, 0.0], [0.0, 0.0, 42.0]], "atoms_Å": ["Al 0.00 0.00 1.00 held", "O 2.92 -0.97 1.14 held", "O 3.87 1.45 1.14 held", "O 1.30 1.07 1.14 held", "Al 0.90 2.59 2.00 held", "Al 2.69 0.52 2.30", "O 0.61 4.04 3.29", "O -0.22 1.63 3.30", "O 2.30 2.11 3.31", "Al 0.01 0.00 4.18", "Al 0.90 2.59 4.64", "O -0.61 3.24 5.52", "O 1.10 0.94 5.50", "O 2.17 3.61 5.49", "Al 2.71 0.55 6.43", "Al -0.10 -0.00 6.78", "O 2.36 1.96 7.62", "O 1.47 -0.48 7.79", "O 4.05 -0.03 7.65", "Al 0.85 2.45 8.37", "O 0.88 2.44 10.08", "C 1.85 3.10 10.91", "C 1.36 3.13 12.35", "C 1.31 1.77 13.02", "C 0.74 1.84 14.44", "C 0.70 0.50 15.17", "C 0.10 0.62 16.58", "C 0.06 -0.71 17.34", "C -0.53 -0.58 18.74", "C -0.57 -1.90 19.51", "C -1.14 -1.77 20.92", "C -1.16 -3.10 21.68", "C -1.69 -2.97 23.11", "H 2.03 4.14 10.56", "H 2.82 2.56 10.84", "H 0.36 3.59 12.36", "H 2.03 3.81 12.93", "H 2.33 1.34 13.05", "H 0.71 1.08 12.40", "H 1.32 2.56 15.03", "H -0.29 2.25 14.39", "H 1.72 0.09 15.24", "H 0.11 -0.23 14.58", "H -0.92 1.03 16.51", "H 0.68 1.35 17.16", "H -0.53 -1.44 16.76", "H 1.08 -1.12 17.41", "H 0.05 0.16 19.32", "H -1.56 -0.17 18.67", "H 0.45 -2.31 19.56", "H -1.17 -2.64 18.93", "H -2.17 -1.37 20.87", "H -0.55 -1.03 21.49", "H -1.76 -3.83 21.12", "H -0.13 -3.51 21.71", "H -1.08 -2.28 23.70", "H -1.69 -3.95 23.62", "H -2.73 -2.59 23.11", "H 1.67 0.09 8.58"]}, "run_times": ["rev-vdW-DF2 relaxation of a molecule in VASP, with the learned potential PET-MAD-S choosing the steps, 2 runs (39 atoms): 307 to 348 s each on 32 vCPUs (AMD EPYC).", "single points of a molecule in VASP, in rev-vdW-DF2, optB88-vdW, BEEF-vdW (39 atoms): 486 s on 32 vCPUs (AMD EPYC).", "single points of a molecule in VASP, in r²SCAN+rVV10 (39 atoms): 448 s on 32 vCPUs (AMD EPYC).", "search over packings with the learned potential PET-MAD-S and D3, 12 runs (29 to 79 atoms): 111 to 509 s each on 16 vCPUs (AMD EPYC, Intel Xeon).", "rev-vdW-DF2 relaxation in VASP, with the learned potential PET-MAD-S choosing the steps, 16 runs (59 to 138 atoms): 476 to 12,562 s each on 32 vCPUs (AMD EPYC, Intel Xeon).", "rev-vdW-DF2 relaxation in VASP, with the learned potential PET-MAD-S choosing the steps, 4 runs (20 to 40 atoms): 443 to 859 s each on 16 vCPUs (AMD EPYC, Intel Xeon).", "single points in VASP, in rev-vdW-DF2, optB88-vdW, BEEF-vdW, 4 runs (59 to 138 atoms): 356 to 1,398 s each on 32 vCPUs (AMD EPYC, Intel Xeon).", "single points in VASP, in r²SCAN+rVV10, 6 runs (20 to 138 atoms): 375 to 2,509 s each on 32 vCPUs (AMD EPYC).", "single points in VASP, in rev-vdW-DF2, with spin, 3 runs (59 to 138 atoms): 321 to 953 s each on 32 vCPUs (AMD EPYC).", "single points in VASP, in rev-vdW-DF2, optB88-vdW, BEEF-vdW, 2 runs (20 to 40 atoms): 427 to 728 s each on 16 vCPUs (AMD EPYC).", "search over packings with the learned potential PET-MAD-S and D3, 7 runs (78 to 138 atoms): 610 to 1,596 s each on 32 vCPUs (AMD EPYC, Intel Xeon)."]}